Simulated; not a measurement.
{"material": "amorphous As₂₅Si₁₅Se₃₇.₈Te₂₂.₂", "family": "chalcogenide glasses", "design": {"Ge": 0, "As": 25, "Sb": 0, "Si": 15, "Ga": 0, "chalcogens": {"Se": 63, "Te": 37}}, "nominal_atomic_percent": {"As": 25, "Si": 15, "Se": 37.8, "Te": 22.2}, "method": "One small cell of this glass, which a learned potential quenched from the melt. r²SCAN-D3 in the DFT code relaxed the atoms without spin, in a cell whose volume the potential had set, and HSE06 was run on the result. A gap lies between a cell's highest filled and lowest empty levels at Γ. The gap without tail states leaves about four orbitals per hundred atoms out of each band. The formation energy is from the elements' crystals, with no correction. The quench is many orders of magnitude faster than any real melt's, and the glass has no hydrogen or pores, so a deposited film may be denser or lighter. This composition may crystallise or unmix when it is really melted. In tests r²SCAN-D3 lowered the potential's resting cells by 20 to 75 meV/atom, so the potential's structures are approximate.", "check_against_measurements": "None of these values has been checked against measurements.", "atoms_in_the_cell": {"As": 20, "Se": 31, "Si": 12, "Te": 18}, "shows_crystalline_order": false, "formation_energy_ev_per_atom": -0.099, "r2scan_gap_ev": 0.711, "r2scan_gap_without_tail_states_ev": 1.492, "hse06_gap_ev": 1.095, "hse06_gap_without_tail_states_ev": 1.952, "relaxation": {"converged": true, "steps": 16, "energy_change_ev": -2.683, "largest_force_left_ev_per_angstrom": 0.049}, "structure_from_the_learned_potential": {"cubic_cell_side_angstrom": 13.858, "positions_angstrom": {"As": [[6.774, 9.417, 4.715], [9.204, 6.599, 4.086], [9.672, 2.545, 9.779], [8.397, 3.432, 11.774], [12.82, 7.386, 0.044], [7.041, 7.708, 2.952], [4.389, 9.991, 4.323], [10.312, 12.971, 8.426], [4.826, 7.809, 1.579], [10.637, 12.63, 12.197], [11.777, 0.665, 4.862], [7.682, 2.367, 8.3], [4.49, 10.244, 1.871], [1.212, 11.375, 10.5], [3.627, 7.693, 3.852], [1.195, 2.703, 12.643], [7.792, 4.889, 8.31], [9.513, 11.62, 6.429], [7.336, 13.241, 10.612], [3.905, 4.954, 10.665]], "Se": [[6.986, 5.046, 0.691], [8.195, 1.749, 2.141], [1.221, 1.563, 2.943], [10.172, 4.615, 8.669], [2.939, 9.988, 11.508], [4.315, 11.923, 8.481], [11.692, 3.073, 4.85], [5.582, 12.385, 12.025], [7.41, 0.748, 4.169], [12.842, 9.765, 13.789], [8.698, 0.223, 12.413], [10.429, 5.645, 2.243], [9.244, 8.372, 8.681], [1.308, 12.551, 5.369], [7.308, 11.47, 7.419], [4.137, 13.401, 2.765], [6.196, 9.125, 10.207], [10.307, 4.6, 12.737], [13.15, 5.639, 7.046], [1.977, 10.489, 1.833], [11.908, 1.673, 1.165], [0.661, 2.107, 7.206], [3.736, 3.24, 9.079], [13.001, 12.219, 2.192], [2.528, 7.521, 6.418], [4.855, 3.229, 2.723], [6.228, 7.964, 6.594], [10.137, 11.338, 10.214], [1.302, 4.613, 4.375], [3.904, 1.362, 5.733], [10.321, 9.68, 2.88]], "Si": [[5.205, 1.262, 3.857], [13.627, 3.742, 5.851], [7.214, 9.308, 8.163], [4.767, 10.911, 10.483], [9.115, 5.837, 0.383], [8.402, 9.219, 1.722], [0.763, 6.522, 5.521], [7.083, 3.697, 2.557], [2.541, 0.227, 4.261], [13.027, 0.541, 2.818], [13.648, 0.202, 6.269], [1.682, 8.379, 2.615]], "Te": [[7.829, 4.525, 4.836], [7.257, 11.42, 1.539], [2.502, 13.411, 9.439], [12.839, 12.461, 8.041], [13.778, 4.113, 10.786], [13.453, 8.239, 4.035], [12.449, 0.527, 11.35], [5.909, 1.694, 10.103], [8.945, 8.203, 13.335], [10.544, 9.201, 6.668], [1.538, 6.25, 10.495], [12.859, 8.526, 11.532], [10.336, 12.172, 2.112], [0.534, 12.874, 12.566], [13.5, 3.645, 0.734], [1.484, 6.794, 0.638], [3.531, 3.849, 13.046], [7.205, 5.575, 10.8]]}}, "structure_relaxed_by_dft": {"cubic_cell_side_angstrom": 13.858, "positions_angstrom": {"As": [[6.598, 9.831, 4.578], [8.465, 6.625, 4.096], [9.674, 2.797, 9.82], [8.233, 3.267, 11.818], [13.05, 7.219, 0.355], [7.048, 8.197, 2.763], [4.178, 9.968, 4.206], [10.453, 12.784, 8.71], [4.981, 7.743, 1.517], [10.821, 12.703, 12.328], [11.822, 0.842, 4.858], [7.803, 2.359, 8.248], [4.368, 10.129, 1.733], [1.161, 11.614, 10.947], [3.677, 7.525, 4.057], [1.093, 3.06, 12.518], [7.348, 4.804, 8.253], [9.404, 11.675, 6.742], [7.618, 13.207, 10.397], [4.125, 4.962, 10.328]], "Se": [[6.832, 5.016, 0.643], [8.604, 1.948, 2.453], [1.385, 1.593, 3.128], [9.761, 4.931, 8.739], [2.989, 10.224, 11.836], [3.736, 11.769, 8.44], [11.748, 3.225, 5.094], [5.942, 12.033, 11.719], [7.535, 0.908, 4.294], [13.003, 9.501, 13.299], [8.807, 0.267, 12.289], [10.041, 5.807, 2.419], [8.974, 8.428, 8.831], [1.433, 12.67, 5.668], [7.1, 11.463, 7.529], [4.151, 13.036, 3.098], [5.456, 8.762, 9.689], [10.123, 4.5, 12.781], [13.176, 5.721, 7.197], [1.918, 10.078, 1.68], [12.291, 1.736, 1.151], [0.546, 2.061, 7.487], [4.257, 3.738, 8.433], [13.078, 12.235, 2.696], [2.469, 7.893, 6.459], [4.994, 2.472, 2.002], [6.342, 8.045, 6.225], [10.411, 11.184, 10.503], [1.598, 4.567, 4.842], [4.159, 1.553, 5.632], [10.504, 9.783, 2.571]], "Si": [[5.314, 1.035, 3.737], [13.708, 3.769, 6.085], [6.993, 9.237, 8.058], [4.621, 10.819, 10.315], [8.969, 5.807, 0.409], [8.55, 9.448, 1.413], [0.875, 6.562, 5.721], [6.953, 3.557, 2.404], [2.647, 0.258, 4.457], [13.172, 0.609, 2.92], [13.568, 0.22, 6.385], [1.741, 8.074, 2.737]], "Te": [[6.751, 4.731, 4.616], [7.47, 11.627, 1.281], [2.575, 13.513, 9.881], [12.755, 12.085, 7.714], [0.454, 4.547, 10.418], [13.407, 7.868, 3.947], [12.591, 0.518, 11.324], [5.984, 1.392, 9.854], [8.836, 8.073, 13.153], [10.189, 9.197, 6.726], [1.699, 6.974, 10.707], [12.921, 7.625, 11.58], [10.36, 12.327, 2.127], [0.505, 13.142, 12.996], [0.01, 3.964, 0.956], [1.733, 6.566, 0.647], [3.672, 3.482, 12.543], [6.84, 5.387, 10.819]]}}, "run_times": ["a learned potential's quench at 0.5 K/ps in LAMMPS, 4 melts to a run, 4 runs (400 to 401 atoms): 4,640 to 5,053 s each on 4 vCPUs (Intel Xeon).", "a learned potential's quench of 6 small cells in LAMMPS (80 atoms): 187 s on 4 vCPUs (Intel Xeon).", "r²SCAN-D3 relaxation, 6 runs (79 to 81 atoms): 96 to 230 s each on 16 vCPUs (AMD EPYC).", "r²SCAN-D3 single point, 6 runs (79 to 81 atoms): 10 to 23 s each on 16 vCPUs (AMD EPYC, Intel Xeon).", "HSE06 single point, 6 runs (79 to 81 atoms): 26 to 70 s each on 16 vCPUs (AMD EPYC, Intel Xeon)."]}